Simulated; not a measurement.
{"material": "I-42d AgAlTe₂(110) on P2₁/m In₆S₇(001)", "family": "junctions of semiconductors and insulators", "design": {"substrate": "In6S7", "film": "AgAlTe2", "fit": 1}, "method": "One abrupt interface between two stoichiometric slabs in vacuum, at 0 K, with the film strained to the substrate. Indices are on the axes of each space group's standard setting. Each crystal was relaxed beforehand in r²SCAN+rVV10 in VASP. The learned potential PET-MAD ranked its faces and endings, and with D3 chose the arrangement, and but for magnetic metals and some other magnets set the film's thinning and inner displacements and each slab's far face, which DFT holds as they are. r²SCAN+rVV10 in our DFT code (PAW, 480 eV, dipole correction) relaxed up to 6 Å on each side of the interface, and the same atoms of each slab alone, for up to three pairs of endings. The values are those of the pair with the highest work of separation less the cost of its two cuts, which is the potential's less what the bare slabs gain in DFT. Band edges are those of the unstrained bulk crystals in HSE06, plus any spin–orbit shift from r²SCAN in VASP, lined up by the atoms' potentials in each slab's middle, and followed to the interface along any field there.", "check_against_measurements": {"summary": "The valence offsets were compared with published measurements on 103 pairs, whatever face was measured, and the conduction offsets on 40, many of them derived from measured gaps. They were 0.91 and 0.93 eV off (root mean square). Half of the valence offsets were within 0.38 eV, but 19 missed by over 1 eV, and the worst by 3.9 eV. Sorted afterwards, those with a face that is said to be made neutral by a partly filled plane, or with a warning of a field, did no better than predicting no change, and those with a gap of over 6 eV were about 1.2 eV off. The work and the dipole are unchecked. About a fifth of the library was added after this comparison: most of its magnets, ordered alloys and semimetals, every crystal of over 24 atoms, and those with Pr, Nd or a noble gas.", "properties": {"valence offset": {"bar": "missed, with a mean error in a change of 0.92 eV, against a bar of 0.35 and 1.76 for predicting no change", "least_change_taken_as_resolved": "0.95 eV"}, "conduction offset": {"bar": "missed, with a mean error in a change of 0.70 eV, against a bar of 0.35 and 1.42 for predicting no change", "least_change_taken_as_resolved": "0.95 eV"}}}, "known_limit": "Our DFT code often warns that a k-mesh, which is shifted off Γ, lacks the crystal's symmetry. For 107 bulk crystals with that warning, the HSE06 gaps were within 0.1 eV of VASP's. Its effect on the slabs is untested.", "warnings": ["Only those faces of In₆S₇ that have small cells were tried, so it may have one of lower energy.", "Nothing tests how far the two crystals would react in time, or whether this interface could be grown. Other faces, endings or oxygen contents can give very different values."], "caution": "Some of these results are doubtful; see the notes after them.", "substrate": {"formula": "In6S7", "space_group": "P2_1/m", "lattice_lengths_A": [9.13, 3.886, 17.212], "face": "(001)", "cells_in_the_ending": 1, "outer_planes_before_relaxing": "S, In at 0.9 Å, S at 1.6 Å, In at 2.1 Å (the cut goes through a plane of S₂, and leaves it partly filled, with S)", "on_the_relaxed_bare_face": "each element's outermost atom lies at a depth of 0.0 Å for S and 1.0 Å for In", "hse06_gap_eV": 0.71, "r2scan_rvv10_gap_without_spin_orbit_coupling_eV": 0.34, "spin_orbit_coupling_included": true, "bare_ionisation_energy_eV": 5.53, "bare_electron_affinity_eV": 4.82}, "film": {"formula": "AgAlTe2", "space_group": "I-42d", "lattice_lengths_A": [6.338, 6.338, 12.03], "face": "(110)", "cells_in_the_ending": 1, "outer_planes_before_relaxing": "AgAlTe₂, AgAlTe₂ at 2.3 Å", "on_the_relaxed_bare_face": "each element's outermost atom lies at a depth of 0.0 Å for Te, 1.2 Å for Al and 1.3 Å for Ag", "note": "The lattice lengths are the unstrained crystal's, and the bare levels the strained film's.", "hse06_gap_eV": 1.96, "r2scan_rvv10_gap_without_spin_orbit_coupling_eV": 1.71, "spin_orbit_coupling_included": true, "bare_ionisation_energy_eV": 5.5, "bare_electron_affinity_eV": 3.54}, "fit": "2 cells of AgAlTe₂(110) on 3 of In₆S₇(001), with [1-10] along [100], in 106.4 Å² and 228 atoms; the film is strained by +1.9% and −3.1% in the plane and +1.1% along its normal", "values": {"valence_offset_eV": 0.06, "conduction_offset_eV": 1.32, "work_of_separation_J_per_m2": 0.36, "shortest_distance_across_A": 2.27, "interface_dipole_eV": 0.04, "alignment": "between types I and II, as the two valence edges are nearly level"}, "standard_errors": {}, "definitions": {"valence_offset_eV": "The film's valence edge less the substrate's.", "conduction_offset_eV": "The film's conduction edge less the substrate's.", "work_of_separation_J_per_m2": "The energy to part the interface into two relaxed slabs, with the film still strained.", "shortest_distance_across_A": "The shortest distance between an atom of the substrate and one of the film.", "interface_dipole_eV": "How far joining raises the film's levels against the substrate's, from where a common vacuum level puts them."}, "search": ["the learned potential PET-MAD, with D3's dispersion, relaxed 32 placings, and has a work of separation of 0.36 J/m² for this one", "In₆S₇ ends, before relaxing and in one cell of its face, in S, In at 0.9 Å, S at 1.6 Å, In at 2.1 Å (the cut goes through a plane of S₂, and leaves it partly filled, with S)", "AgAlTe₂ ends, before relaxing and in one cell of its face, in AgAlTe₂, AgAlTe₂ at 2.3 Å"], "other_endings": [], "bonding": "shortest distance across 2.27 Å (Al–S, the film's atom first); contacts within 1.17 times their covalent radii and 0.7 Å of both atoms' shortest: Al–S 0.9 per nm² at 2.27 Å, Ag–S 1.9 per nm² at 2.63–2.78 Å, Te–In 1.9 per nm² at 2.80–3.13 Å", "structure": {"cell_A": [[0.0, 9.13, 0.0], [-11.657, 0.0, 0.0], [0.0, 0.0, 67.2]], "symbols": "S In S In S In S In S In S S In In S S In S In S In S In S In S S In S In S In S In S In S S In In S S In S In S In S In S In S S In S In S In S In S In S S In In S S In S In S In S In S In S S In S In S In S In S In S S In In S S In S In S In S In S In S S In S In S In S In S In S S In In S S In S In S In S In S In S S In S In S In S In S In S S In In S S In S In S In S In S In S Te Ag Al Te Te Ag Al Te Te Ag Al Te Te Ag Al Te Te Ag Al Te Te Ag Al Te Te Ag Al Te Te Ag Al Te Te Ag Al Te Te Ag Al Te Te Ag Al Te Te Ag Al Te Te Ag Al Te Te Ag Al Te Te Ag Al Te Te Ag Al Te Te Ag Al Te Te Ag Al Te", "substrate_atoms": 156, "positions_from_the_learned_potential_A": [[-4.86, 2.04, 6.67], [-6.81, 0.6, 7.7], [-4.86, 8.0, 7.9], [-4.86, 3.39, 8.81], [-6.8, 2.06, 9.82], [-4.86, 6.07, 9.52], [-6.8, 6.82, 10.99], [-4.85, 0.19, 11.36], [-4.86, 3.96, 12.37], [-6.8, 5.42, 13.21], [-6.8, 1.02, 13.44], [-4.86, 7.01, 14.42], [-4.86, 2.48, 14.44], [-6.8, 8.68, 15.5], [-6.8, 4.15, 15.51], [-4.86, 1.0, 16.49], [-4.86, 5.74, 16.72], [-6.8, 7.19, 17.56], [-6.8, 1.53, 18.76], [-4.86, 4.17, 18.79], [-6.8, 5.01, 20.21], [-4.86, 8.97, 20.43], [-6.8, 7.53, 21.34], [-6.8, 2.98, 21.86], [-4.86, 1.3, 22.6], [-4.86, 5.83, 23.29], [-6.8, 8.88, 23.48], [-6.8, 4.28, 24.17], [-4.86, 2.59, 24.92], [-4.86, 7.18, 25.44], [-6.8, 5.73, 26.34], [-4.86, 0.56, 26.57], [-6.8, 1.4, 27.98], [-4.86, 4.05, 28.02], [-4.86, 7.52, 29.21], [-6.8, 8.97, 30.05], [-6.8, 4.58, 30.28], [-4.86, 1.43, 31.26], [-4.86, 6.03, 31.28], [-6.8, 3.1, 32.34], [-6.8, 7.7, 32.36], [-4.86, 4.55, 33.34], [-4.86, 0.16, 33.57], [-6.8, 1.61, 34.4], [-6.75, 5.42, 35.35], [-4.84, 7.85, 35.77], [-6.81, 8.62, 37.18], [-4.78, 3.64, 37.05], [-6.81, 2.2, 37.65], [-6.83, 6.74, 38.83], [-4.95, 5.02, 39.32], [-6.98, 3.41, 39.82], [-0.98, 2.04, 6.67], [-2.92, 0.6, 7.7], [-0.98, 8.0, 7.9], [-0.97, 3.39, 8.81], [-2.92, 2.06, 9.82], [-0.98, 6.07, 9.52], [-2.92, 6.82, 10.99], [-0.96, 0.19, 11.36], [-0.97, 3.96, 12.37], [-2.91, 5.42, 13.21], [-2.91, 1.02, 13.44], [-0.97, 7.01, 14.42], [-0.97, 2.48, 14.44], [-2.91, 8.68, 15.5], [-2.91, 4.15, 15.51], [-0.97, 1.0, 16.49], [-0.97, 5.74, 16.72], [-2.91, 7.19, 17.56], [-2.91, 1.53, 18.76], [-0.97, 4.17, 18.79], [-2.91, 5.01, 20.21], [-0.97, 8.97, 20.43], [-2.91, 7.53, 21.34], [-2.91, 2.98, 21.86], [-0.97, 1.3, 22.6], [-0.97, 5.83, 23.29], [-2.91, 8.88, 23.48], [-2.91, 4.28, 24.17], [-0.97, 2.59, 24.92], [-0.97, 7.18, 25.44], [-2.91, 5.73, 26.34], [-0.97, 0.56, 26.57], [-2.91, 1.4, 27.98], [-0.97, 4.05, 28.02], [-0.97, 7.52, 29.21], [-2.91, 8.97, 30.05], [-2.91, 4.58, 30.28], [-0.97, 1.43, 31.26], [-0.97, 6.03, 31.28], [-2.91, 3.1, 32.34], [-2.91, 7.7, 32.36], [-0.97, 4.55, 33.34], [-0.97, 0.16, 33.57], [-2.91, 1.61, 34.4], [-2.88, 5.35, 35.44], [-1.0, 7.88, 35.83], [-2.95, 8.58, 37.32], [-1.02, 3.69, 37.31], [-2.92, 2.16, 37.98], [-2.95, 6.74, 39.09], [-0.68, 5.23, 39.39], [-3.44, 3.08, 40.27], [-8.75, 2.04, 6.67], [-10.69, 0.6, 7.7], [-8.75, 8.0, 7.9], [-8.75, 3.39, 8.81], [-10.69, 2.06, 9.82], [-8.75, 6.07, 9.52], [-10.69, 6.82, 10.99], [-8.73, 0.19, 11.36], [-8.74, 3.96, 12.37], [-10.69, 5.42, 13.21], [-10.69, 1.02, 13.44], [-8.74, 7.01, 14.42], [-8.74, 2.48, 14.44], [-10.69, 8.68, 15.5], [-10.69, 4.15, 15.51], [-8.74, 1.0, 16.49], [-8.74, 5.74, 16.72], [-10.69, 7.19, 17.56], [-10.69, 1.53, 18.76], [-8.74, 4.17, 18.79], [-10.69, 5.01, 20.21], [-8.74, 8.97, 20.43], [-10.69, 7.53, 21.34], [-10.69, 2.98, 21.86], [-8.74, 1.3, 22.6], [-8.74, 5.83, 23.29], [-10.69, 8.88, 23.48], [-10.69, 4.28, 24.17], [-8.74, 2.59, 24.92], [-8.74, 7.18, 25.44], [-10.69, 5.73, 26.34], [-8.74, 0.56, 26.57], [-10.69, 1.4, 27.98], [-8.74, 4.05, 28.02], [-8.74, 7.52, 29.21], [-10.69, 8.97, 30.05], [-10.69, 4.58, 30.28], [-8.74, 1.43, 31.26], [-8.74, 6.03, 31.28], [-10.69, 3.1, 32.34], [-10.69, 7.7, 32.36], [-8.74, 4.55, 33.34], [-8.74, 0.16, 33.57], [-10.69, 1.61, 34.4], [-10.69, 5.42, 35.36], [-8.77, 7.85, 35.73], [-10.69, 8.73, 37.18], [-8.78, 3.59, 36.76], [-10.64, 2.25, 37.96], [-10.53, 6.92, 38.93], [-8.74, 5.05, 38.88], [-10.41, 3.53, 40.06], [-0.41, 0.93, 60.53], [-1.35, 7.82, 59.28], [-1.41, 2.87, 59.29], [-0.36, 5.18, 59.88], [-3.49, 3.06, 57.75], [-11.09, 0.87, 57.94], [-4.82, 0.78, 57.67], [-9.3, 3.1, 57.53], [-0.5, 5.4, 55.51], [-1.94, 3.01, 55.41], [-1.95, 7.58, 55.42], [-0.49, 0.64, 55.33], [-9.23, 2.91, 53.24], [-4.85, 0.72, 53.16], [-10.69, 0.74, 53.15], [-3.42, 3.11, 53.06], [-0.5, 0.83, 50.98], [-1.94, 7.58, 50.88], [-1.95, 3.02, 50.89], [-0.49, 5.2, 50.8], [-3.4, 2.91, 48.71], [-10.68, 0.72, 48.63], [-4.86, 0.74, 48.62], [-9.25, 3.11, 48.53], [-0.38, 5.44, 46.39], [-1.77, 3.02, 46.46], [-1.87, 7.62, 46.4], [-0.36, 0.63, 46.2], [-9.17, 2.89, 44.0], [-5.27, 0.71, 44.0], [-10.78, 0.76, 43.87], [-3.5, 2.94, 44.29], [-0.68, 0.88, 41.75], [-2.76, 8.03, 41.5], [-2.08, 3.1, 42.08], [-1.14, 5.51, 42.14], [-6.24, 5.49, 60.53], [-7.18, 3.25, 59.28], [-7.24, 7.44, 59.29], [-6.19, 0.62, 59.88], [-9.32, 7.62, 57.75], [-5.26, 5.44, 57.94], [-10.64, 5.35, 57.67], [-3.47, 7.66, 57.53], [-6.33, 0.83, 55.51], [-7.77, 7.58, 55.41], [-7.78, 3.02, 55.42], [-6.32, 5.2, 55.33], [-3.4, 7.48, 53.24], [-10.68, 5.29, 53.16], [-4.86, 5.3, 53.15], [-9.25, 7.68, 53.06], [-6.33, 5.4, 50.98], [-7.77, 3.01, 50.88], [-7.78, 7.58, 50.89], [-6.32, 0.64, 50.8], [-9.23, 7.48, 48.71], [-4.85, 5.29, 48.63], [-10.69, 5.3, 48.62], [-3.42, 7.68, 48.53], [-6.45, 0.81, 46.49], [-7.95, 7.56, 46.22], [-7.87, 3.01, 46.31], [-6.43, 5.21, 46.35], [-3.46, 7.57, 44.37], [-10.65, 5.24, 43.86], [-4.67, 5.26, 44.43], [-9.24, 7.71, 43.74], [-6.05, 5.42, 42.25], [-7.03, 2.52, 42.3], [-6.94, 7.82, 42.55], [-5.57, 0.35, 41.27]], "relaxed_positions_A": [[-4.86, 2.04, 6.67], [-6.81, 0.6, 7.7], [-4.86, 8.0, 7.9], [-4.86, 3.39, 8.81], [-6.8, 2.06, 9.82], [-4.86, 6.07, 9.52], [-6.8, 6.82, 10.99], [-4.85, 0.19, 11.36], [-4.86, 3.96, 12.37], [-6.8, 5.42, 13.21], [-6.8, 1.02, 13.44], [-4.86, 7.01, 14.42], [-4.86, 2.48, 14.44], [-6.8, 8.68, 15.5], [-6.8, 4.15, 15.51], [-4.86, 1.0, 16.49], [-4.86, 5.74, 16.72], [-6.8, 7.19, 17.56], [-6.8, 1.53, 18.76], [-4.86, 4.17, 18.79], [-6.8, 5.01, 20.21], [-4.86, 8.97, 20.43], [-6.8, 7.53, 21.34], [-6.8, 2.98, 21.86], [-4.86, 1.3, 22.6], [-4.86, 5.83, 23.29], [-6.8, 8.88, 23.48], [-6.8, 4.28, 24.17], [-4.86, 2.59, 24.92], [-4.86, 7.18, 25.44], [-6.8, 5.73, 26.34], [-4.86, 0.56, 26.57], [-6.8, 1.4, 27.98], [-4.86, 4.05, 28.02], [-4.86, 7.52, 29.21], [-6.8, 8.97, 30.05], [-6.8, 4.58, 30.28], [-4.86, 1.43, 31.26], [-4.86, 6.03, 31.28], [-6.8, 3.1, 32.34], [-6.8, 7.7, 32.36], [-4.86, 4.55, 33.34], [-4.86, 0.16, 33.57], [-6.8, 1.61, 34.4], [-6.76, 5.39, 35.44], [-4.83, 7.83, 35.73], [-6.81, 8.61, 37.14], [-4.78, 3.62, 37.07], [-6.8, 2.18, 37.66], [-6.83, 6.69, 38.75], [-4.95, 5.02, 39.38], [-6.97, 3.39, 39.83], [-0.98, 2.04, 6.67], [-2.92, 0.6, 7.7], [-0.98, 8.0, 7.9], [-0.97, 3.39, 8.81], [-2.92, 2.06, 9.82], [-0.98, 6.07, 9.52], [-2.92, 6.82, 10.99], [-0.96, 0.19, 11.36], [-0.97, 3.96, 12.37], [-2.91, 5.42, 13.21], [-2.91, 1.02, 13.44], [-0.97, 7.01, 14.42], [-0.97, 2.48, 14.44], [-2.91, 8.68, 15.5], [-2.91, 4.15, 15.51], [-0.97, 1.0, 16.49], [-0.97, 5.74, 16.72], [-2.91, 7.19, 17.56], [-2.91, 1.53, 18.76], [-0.97, 4.17, 18.79], [-2.91, 5.01, 20.21], [-0.97, 8.97, 20.43], [-2.91, 7.53, 21.34], [-2.91, 2.98, 21.86], [-0.97, 1.3, 22.6], [-0.97, 5.83, 23.29], [-2.91, 8.88, 23.48], [-2.91, 4.28, 24.17], [-0.97, 2.59, 24.92], [-0.97, 7.18, 25.44], [-2.91, 5.73, 26.34], [-0.97, 0.56, 26.57], [-2.91, 1.4, 27.98], [-0.97, 4.05, 28.02], [-0.97, 7.52, 29.21], [-2.91, 8.97, 30.05], [-2.91, 4.58, 30.28], [-0.97, 1.43, 31.26], [-0.97, 6.03, 31.28], [-2.91, 3.1, 32.34], [-2.91, 7.7, 32.36], [-0.97, 4.55, 33.34], [-0.97, 0.16, 33.57], [-2.91, 1.61, 34.4], [-2.89, 5.31, 35.49], [-0.99, 7.87, 35.78], [-2.94, 8.54, 37.3], [-1.02, 3.64, 37.3], [-2.93, 2.12, 37.99], [-2.94, 6.72, 39.09], [-0.71, 5.17, 39.41], [-3.4, 3.1, 40.27], [-8.75, 2.04, 6.67], [-10.69, 0.6, 7.7], [-8.75, 8.0, 7.9], [-8.75, 3.39, 8.81], [-10.69, 2.06, 9.82], [-8.75, 6.07, 9.52], [-10.69, 6.82, 10.99], [-8.73, 0.19, 11.36], [-8.74, 3.96, 12.37], [-10.69, 5.42, 13.21], [-10.69, 1.02, 13.44], [-8.74, 7.01, 14.42], [-8.74, 2.48, 14.44], [-10.69, 8.68, 15.5], [-10.69, 4.15, 15.51], [-8.74, 1.0, 16.49], [-8.74, 5.74, 16.72], [-10.69, 7.19, 17.56], [-10.69, 1.53, 18.76], [-8.74, 4.17, 18.79], [-10.69, 5.01, 20.21], [-8.74, 8.97, 20.43], [-10.69, 7.53, 21.34], [-10.69, 2.98, 21.86], [-8.74, 1.3, 22.6], [-8.74, 5.83, 23.29], [-10.69, 8.88, 23.48], [-10.69, 4.28, 24.17], [-8.74, 2.59, 24.92], [-8.74, 7.18, 25.44], [-10.69, 5.73, 26.34], [-8.74, 0.56, 26.57], [-10.69, 1.4, 27.98], [-8.74, 4.05, 28.02], [-8.74, 7.52, 29.21], [-10.69, 8.97, 30.05], [-10.69, 4.58, 30.28], [-8.74, 1.43, 31.26], [-8.74, 6.03, 31.28], [-10.69, 3.1, 32.34], [-10.69, 7.7, 32.36], [-8.74, 4.55, 33.34], [-8.74, 0.16, 33.57], [-10.69, 1.61, 34.4], [-10.71, 5.39, 35.43], [-8.77, 7.83, 35.69], [-10.68, 8.69, 37.17], [-8.79, 3.55, 36.76], [-10.64, 2.21, 37.98], [-10.55, 6.84, 38.87], [-8.74, 5.01, 38.89], [-10.41, 3.5, 40.08], [-0.39, 0.92, 60.53], [-1.33, 7.8, 59.28], [-1.39, 2.86, 59.29], [-0.34, 5.17, 59.88], [-3.47, 3.04, 57.75], [-11.07, 0.86, 57.95], [-4.8, 0.77, 57.68], [-9.28, 3.08, 57.54], [-0.48, 5.38, 55.52], [-1.93, 3.0, 55.42], [-1.93, 7.57, 55.43], [-0.48, 0.62, 55.34], [-9.21, 2.9, 53.25], [-4.84, 0.71, 53.16], [-10.68, 0.72, 53.16], [-3.4, 3.1, 53.06], [-0.48, 0.82, 50.99], [-1.93, 7.57, 50.88], [-1.93, 3.0, 50.9], [-0.48, 5.19, 50.8], [-3.39, 2.9, 48.72], [-10.67, 0.71, 48.63], [-4.85, 0.72, 48.63], [-9.23, 3.1, 48.53], [-0.37, 5.44, 46.39], [-1.76, 3.04, 46.46], [-1.86, 7.62, 46.4], [-0.36, 0.64, 46.2], [-9.15, 2.88, 44.0], [-5.3, 0.71, 43.98], [-10.77, 0.75, 43.87], [-3.51, 2.91, 44.29], [-0.69, 0.86, 41.76], [-2.8, 8.06, 41.52], [-2.07, 3.09, 42.1], [-1.13, 5.51, 42.16], [-6.22, 5.48, 60.53], [-7.16, 3.24, 59.28], [-7.22, 7.42, 59.29], [-6.17, 0.61, 59.88], [-9.3, 7.61, 57.75], [-5.24, 5.43, 57.95], [-10.63, 5.34, 57.68], [-3.45, 7.65, 57.54], [-6.31, 0.82, 55.52], [-7.75, 7.57, 55.42], [-7.76, 3.0, 55.43], [-6.3, 5.19, 55.34], [-3.39, 7.47, 53.25], [-10.67, 5.28, 53.16], [-4.85, 5.29, 53.16], [-9.23, 7.67, 53.06], [-6.31, 5.38, 50.99], [-7.75, 3.0, 50.88], [-7.76, 7.57, 50.9], [-6.3, 0.62, 50.8], [-9.21, 7.47, 48.72], [-4.84, 5.28, 48.63], [-10.68, 5.29, 48.63], [-3.4, 7.67, 48.53], [-6.45, 0.78, 46.5], [-7.95, 7.53, 46.2], [-7.85, 2.99, 46.32], [-6.42, 5.2, 46.36], [-3.48, 7.56, 44.39], [-10.63, 5.22, 43.87], [-4.68, 5.24, 44.41], [-9.24, 7.7, 43.72], [-6.1, 5.41, 42.26], [-7.04, 2.44, 42.28], [-6.9, 7.85, 42.6], [-5.53, 0.32, 41.24]], "largest_force_eV_per_A": 0.023}, "notes_on_the_results": {"warnings": ["In₆S₇'s bare levels, and so the dipole, are those of its partly filled plane, and may be far from a real surface's. So may the line-up, where the crystals hardly bond."]}, "run_times": ["structure search with the learned potential PET-MAD and D3 (228 atoms): 420 s on 16 vCPUs (AMD EPYC).", "r²SCAN+rVV10 potentials and edges of a bulk crystal in our DFT code, 2 runs (8 to 26 atoms): 5 to 20 s each on 16 vCPUs (AMD EPYC).", "HSE06 band edges of a bulk crystal in our DFT code (26 atoms): 10 s on 60 vCPUs (AMD EPYC).", "HSE06 band edges of a bulk crystal in our DFT code (8 atoms): 17 s on 16 vCPUs (AMD EPYC).", "r²SCAN+rVV10 relaxation of a slab in our DFT code, 3 runs (72 to 228 atoms): 65 to 972 s each on 16 vCPUs (AMD EPYC, Intel Xeon).", "r²SCAN+rVV10 single point of a slab in our DFT code, 3 runs (72 to 228 atoms): 48 to 329 s each on 16 vCPUs (AMD EPYC, Intel Xeon)."]}